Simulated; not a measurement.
{"series": "Single impacts of H on bare amorphous InGaZnO₄, along the normal, aimed at point 1 of an evenly scattered sequence", "what_changes": "the impact's energy", "about": "These values are gathered from the members' own records, and the series may have further members that aren't given here. A pair of members is compared in the methods that have both. The methods disagree on it if two put it in opposite orders, each by more than any stated margin, and it's otherwise too close to tell if one is within that margin. Signs are counted likewise. A percentage is null where the mean size is within the margin. Agreement between methods doesn't show that they're right.", "quantities": [{"quantity": "the greatest kinetic energy of any of the slab's atoms, in eV", "methods_and_checks": ["Each value is from one trajectory of a neutral atom into a slab at rest, by Born–Oppenheimer dynamics in VASP in the functional that is named. It hasn't been checked against measurements."], "members": [{"member": "5 eV", "note": "Its own record lists a doubt.", "r²SCAN": 1.13}, {"member": "25 eV", "note": "Its own record lists a doubt.", "r²SCAN": 0.2}]}, {"quantity": "the potential energy at the step with the greatest force on the projectile, in eV", "methods_and_checks": ["Single points in VASP on structures from one r²SCAN trajectory for each member, counted from the slab at rest and the projectile far away. All the methods share those structures, and what an impact leaves is partly chance, so their agreement doesn't make a jump between members a trend. No such energy has been checked against a measurement."], "members": [{"member": "5 eV", "note": "Its own record lists a doubt.", "r²SCAN": 4.36, "r²SCAN+rVV10": 4.3, "PBEsol": 4.11, "RPBE": 4.62, "HSE06": 4.64}, {"member": "25 eV", "note": "Its own record lists a doubt.", "r²SCAN": 3.68, "r²SCAN+rVV10": 3.62, "PBEsol": 3.21, "RPBE": 3.83}], "agreement": {"margin": 0.2, "all methods": {"on_each_member's_sign": {"agree": 2, "disagree": 0}, "on_each_pair's_order": {"agree": 1, "disagree": 0}}, "r²SCAN+rVV10 against r²SCAN": {"on_each_member's_sign": {"agree": 2, "disagree": 0}, "on_each_pair's_order": {"agree": 1, "disagree": 0}, "mean_difference": -0.06, "mean_absolute_difference_as_percent_of_the_mean_size": 1.5, "mean_absolute_difference_in_changes_between_members_as_percent_of_their_mean_size": 0.0}, "PBEsol against r²SCAN": {"on_each_member's_sign": {"agree": 2, "disagree": 0}, "on_each_pair's_order": {"agree": 1, "disagree": 0}, "mean_difference": -0.36, "mean_absolute_difference_as_percent_of_the_mean_size": 9.0, "mean_absolute_difference_in_changes_between_members_as_percent_of_their_mean_size": 32.4}, "RPBE against r²SCAN": {"on_each_member's_sign": {"agree": 2, "disagree": 0}, "on_each_pair's_order": {"agree": 1, "disagree": 0}, "mean_difference": 0.205, "mean_absolute_difference_as_percent_of_the_mean_size": 5.1, "mean_absolute_difference_in_changes_between_members_as_percent_of_their_mean_size": 16.2}}}]}